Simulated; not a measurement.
{"material": "Pnma LaCrO₃(100) on Fd-3m CoAl₂O₄(110)", "family": "junctions of semiconductors and insulators", "design": {"substrate": "CoAl2O4", "film": "LaCrO3", "fit": 1}, "method": "One abrupt interface between two stoichiometric slabs in vacuum, at 0 K, with the film strained to the substrate. Indices are on the axes of each space group's standard setting. Each crystal was relaxed beforehand in r²SCAN+rVV10 in VASP. The learned potential PET-MAD ranked its faces and endings, and with D3 chose the arrangement, and but for magnetic metals and some other magnets set the film's thinning and inner displacements and each slab's far face, which DFT holds as they are. r²SCAN+rVV10 in our DFT code (PAW, 480 eV, dipole correction) relaxed up to 6 Å on each side of the interface, and the same atoms of each slab alone, for up to three pairs of endings. The values are those of the pair with the highest work of separation less the cost of its two cuts, which is the potential's less what the bare slabs gain in DFT. Band edges are those of the unstrained bulk crystals in HSE06, plus any spin–orbit shift from r²SCAN in VASP, lined up by the atoms' potentials in each slab's middle, and followed to the interface along any field there.", "check_against_measurements": {"summary": "The valence offsets were compared with published measurements on 103 pairs, whatever face was measured, and the conduction offsets on 40, many of them derived from measured gaps. They were 0.91 and 0.93 eV off (root mean square). Half of the valence offsets were within 0.38 eV, but 19 missed by over 1 eV, and the worst by 3.9 eV. Sorted afterwards, those with a face that is said to be made neutral by a partly filled plane, or with a warning of a field, did no better than predicting no change, and those with a gap of over 6 eV were about 1.2 eV off. The work and the dipole are unchecked. About a fifth of the library was added after this comparison: most of its magnets, ordered alloys and semimetals, every crystal of over 24 atoms, and those with Pr, Nd or a noble gas.", "properties": {"valence offset": {"bar": "missed, with a mean error in a change of 0.92 eV, against a bar of 0.35 and 1.76 for predicting no change", "least_change_taken_as_resolved": "0.95 eV"}, "conduction offset": {"bar": "missed, with a mean error in a change of 0.70 eV, against a bar of 0.35 and 1.42 for predicting no change", "least_change_taken_as_resolved": "0.95 eV"}}}, "known_limit": "Our DFT code often warns that a k-mesh, which is shifted off Γ, lacks the crystal's symmetry. For 107 bulk crystals with that warning, the HSE06 gaps were within 0.1 eV of VASP's. Its effect on the slabs is untested.", "warnings": ["HSE06 can miss a magnet's gap by over 1 eV. It makes those of iron(III)'s and chromium(III)'s oxides too wide, and those of manganese(II)'s compounds too narrow.", "Only one relative direction of the two magnets' spins was tried.", "Nothing tests how far the two crystals would react in time, or whether this interface could be grown. Other faces, endings or oxygen contents can give very different values."], "caution": "Some of these results are doubtful; see the notes after them.", "substrate": {"formula": "CoAl2O4", "space_group": "Fd-3m", "lattice_lengths_A": [8.068, 8.068, 8.068], "face": "(110)", "cells_in_the_ending": 1, "outer_planes_before_relaxing": "AlO, O at 0.3 Å, Co₂Al₂O₄ at 1.6 Å, Al₂O₂ at 2.9 Å (the cut goes through a plane of Al₂O₂, and leaves it partly filled, with AlO)", "on_the_relaxed_bare_face": "each element's outermost atom lies at a depth of 0.0 Å for O, 0.5 Å for Al and 1.4 Å for Co", "space_group_note": "The group is that without the spins. The cell was relaxed in a magnetic order of lower symmetry.", "hse06_gap_eV": 5.09, "r2scan_rvv10_gap_without_spin_orbit_coupling_eV": 2.26, "spin_orbit_coupling_included": false, "bare_ionisation_energy_eV": 7.23, "bare_electron_affinity_eV": 2.14}, "film": {"formula": "LaCrO3", "space_group": "Pnma", "lattice_lengths_A": [5.47, 7.74, 5.513], "face": "(100)", "cells_in_the_ending": 1, "outer_planes_before_relaxing": "O₂, La₂Cr₂O₂ at 1.2 Å, O₄ at 2.6 Å (the cut goes through a plane of O₄, and leaves it partly filled, with O₂)", "on_the_relaxed_bare_face": "each element's outermost atom lies at a depth of 0.0 Å for O, 0.8 Å for La and 1.0 Å for Cr", "space_group_note": "The group is that without the spins. The cell was relaxed in a magnetic order of lower symmetry.", "note": "The lattice lengths are the unstrained crystal's, and the bare levels the strained film's.", "hse06_gap_eV": 4.41, "r2scan_rvv10_gap_without_spin_orbit_coupling_eV": 2.45, "spin_orbit_coupling_included": false, "bare_ionisation_energy_eV": 6.17, "bare_electron_affinity_eV": 1.76}, "fit": "1 cell of LaCrO₃(100) on 1 of CoAl₂O₄(110), with [001] along [1-10], in 46.0 Å² and 168 atoms; the film is strained by +4.2% and +3.5% in the plane and −2.7% along its normal", "values": {"valence_offset_eV": -0.11, "conduction_offset_eV": -0.79, "work_of_separation_J_per_m2": 3.15, "shortest_distance_across_A": 1.8, "interface_dipole_eV": -1.17, "alignment": "between types I and II, as the two valence edges are nearly level"}, "standard_errors": {"valence_offset_eV": 0.03, "conduction_offset_eV": 0.03, "interface_dipole_eV": 0.02}, "definitions": {"valence_offset_eV": "The film's valence edge less the substrate's.", "conduction_offset_eV": "The film's conduction edge less the substrate's.", "work_of_separation_J_per_m2": "The energy to part the interface into two relaxed slabs, with the film still strained.", "shortest_distance_across_A": "The shortest distance between an atom of the substrate and one of the film.", "interface_dipole_eV": "How far joining raises the film's levels against the substrate's, from where a common vacuum level puts them.", "standard_errors": "Rough allowances for tied endings, a field in a slab, charge in r²SCAN's bands or a semimetal's gap on the k-mesh. They aren't statistical, and leave out the method's own error."}, "search": ["the learned potential PET-MAD, with D3's dispersion, relaxed 30 placings of 2 pairs of endings, and has a work of separation of 3.19 J/m² for this one", "CoAl₂O₄ ends, before relaxing and in one cell of its face, in AlO, O at 0.3 Å, Co₂Al₂O₄ at 1.6 Å, Al₂O₂ at 2.9 Å (the cut goes through a plane of Al₂O₂, and leaves it partly filled, with AlO)", "LaCrO₃ ends, before relaxing and in one cell of its face, in O₂, La₂Cr₂O₂ at 1.2 Å, O₄ at 2.6 Å (the cut goes through a plane of O₄, and leaves it partly filled, with O₂)", "the potential has no spin, and was given Zn in place of Co and Ga in place of Cr"], "other_endings": ["in the same DFT with LaCrO₃ ending in O₂, La₂Cr₂O₂ at 1.5 Å, O₄ at 2.9 Å (the cut goes through a plane of O₄, and leaves it partly filled, with O₂), which ranks 0.01 J/m² behind: valence offset −0.05 eV, conduction offset −0.73 eV, dipole −1.21 eV and work of separation 3.15 J/m², with a bare ionisation energy of 6.07 eV for LaCrO₃ and O–Al nearest across (its joined cell's furthest atom, of O, moved 2.83 Å; less sure, for states deep in a bare slab's gap, a rearranged joined cell and a rearranged bare slab)", "another pair of endings ties with the first, in this ranking or in the potential's alone, so its values could have come first"], "bonding": "shortest distance across 1.80 Å (O–Al, the film's atom first); contacts within 1.17 times their covalent radii and 0.7 Å of both atoms' shortest: O–Al 4.3 per nm² at 1.80–1.90 Å, Cr–O 4.3 per nm² at 1.93–1.95 Å, O–Co 2.2 per nm² at 1.94 Å, La–O 4.3 per nm² at 2.52–3.17 Å", "magnetism": ["bulk CoAl₂O₄ is antiferromagnetic, with 2.6 µB on Co, which came lowest from 2 collinear starts in VASP's r²SCAN before it was relaxed, by 16 meV for each magnetic atom; longer and non-collinear orders weren't tried, and the real crystal's may differ", "in our DFT code's spheres, which differ from VASP's, its magnetic atoms nearest the interface have 2.4 µB on Co, against 2.4 µB on Co at the bare face; inside the slab they have 2.4 µB on Co", "CoAl₂O₄'s cells are counted as magnetic ones, and its slab's moments needn't cancel", "bulk LaCrO₃ is antiferromagnetic, with 2.7 µB on Cr, which came lowest from 4 collinear starts in VASP's r²SCAN before it was relaxed, by 28 meV for each magnetic atom; longer and non-collinear orders weren't tried, and the real crystal's may differ", "in our DFT code's spheres, which differ from VASP's, its magnetic atoms nearest the interface have 2.3 µB on Cr, against 2.2 µB on Cr at the bare face; inside the slab they have 2.3 µB on Cr", "LaCrO₃'s cells are counted as magnetic ones, and its slab's moments needn't cancel", "LaCrO₃'s edges leave out spin–orbit coupling", "with spins started as in the bulk, the joined cell has 0.0 µB, and its parts 0.0"], "moments_of_the_structures_atoms_bohr_magnetons": [0.05, 0.0, -0.01, 2.41, -2.33, 0.0, 0.0, -0.06, 0.06, 0.06, -0.06, -0.05, 0.05, 0.0, -0.0, 0.04, -0.06, 2.42, -2.4, -0.0, -0.0, -0.06, 0.06, 0.06, -0.06, -0.06, 0.06, 0.0, -0.0, 0.06, -0.06, 2.42, -2.42, 0.0, 0.0, -0.06, 0.06, 0.06, -0.06, -0.06, 0.06, -0.0, -0.0, 0.06, -0.06, 2.42, -2.42, 0.0, 0.0, -0.06, 0.06, 0.06, -0.06, -0.06, 0.06, -0.0, -0.0, 0.06, -0.06, 2.42, -2.42, 0.0, -0.0, -0.06, 0.06, 0.06, -0.06, -0.06, 0.06, 0.0, 0.0, 0.06, -0.06, 2.43, -2.42, -0.0, -0.0, -0.06, 0.06, 0.06, -0.06, -0.05, 0.05, 0.0, 0.0, 0.05, -0.05, 2.36, -2.42, 0.0, 0.0, -0.05, 0.07, 0.06, -0.05, 0.01, -0.0, 0.03, -0.04, 0.04, 0.0, 0.0, 2.25, -2.25, -0.0, 0.0, -0.01, 0.01, 0.0, -0.0, -0.0, -0.0, -2.32, 2.32, 0.0, -0.0, 0.0, -0.0, -0.0, 0.01, 0.0, 0.0, 2.34, -2.34, -0.0, 0.0, 0.01, -0.0, -0.0, 0.0, 0.0, -0.0, -2.34, 2.34, 0.0, -0.0, -0.0, 0.01, 0.0, -0.0, -0.0, 0.0, 2.34, -2.34, 0.0, -0.0, -0.0, 0.0, -0.0, -0.0, 0.0, -0.0, -2.36, 2.34, -0.0, -0.0, -0.01, 0.01, 0.0, 0.0, -0.0, 0.0, 2.34, -2.31, 0.0, -0.0, -0.07, 0.0], "structure": {"cell_A": [[5.705, 0.0, 0.0], [0.0, 8.068, 0.0], [0.0, 0.0, 51.84]], "symbols": "O Al O Co Co Al Al O O O O O O Al Al O O Co Co Al Al O O O O O O Al Al O O Co Co Al Al O O O O O O Al Al O O Co Co Al Al O O O O O O Al Al O O Co Co Al Al O O O O O O Al Al O O Co Co Al Al O O O O O O Al Al O O Co Co Al Al O O O O O Al O O O La O Cr Cr O La O O O O La O Cr Cr O La O O O O La O Cr Cr O La O O O O La O Cr Cr O La O O O O La O Cr Cr O La O O O O La O Cr Cr O La O O O O La O Cr Cr O La O O", "substrate_atoms": 98, "positions_from_the_learned_potential_A": [[2.86, 3.46, 6.59], [2.85, 5.05, 7.11], [2.85, 6.87, 7.07], [2.85, 2.07, 7.89], [5.7, 4.15, 8.47], [1.57, 7.18, 8.41], [4.14, 7.18, 8.41], [4.18, 5.24, 8.34], [4.33, 0.87, 8.34], [1.37, 0.87, 8.34], [1.53, 5.24, 8.34], [2.85, 6.91, 9.69], [0.0, 7.14, 9.4], [0.0, 1.06, 9.54], [2.85, 5.02, 9.81], [2.85, 3.17, 9.84], [5.7, 2.91, 9.84], [0.0, 6.1, 11.11], [2.85, 0.09, 11.19], [4.26, 2.99, 11.12], [1.44, 2.99, 11.12], [1.24, 1.12, 11.12], [1.56, 4.93, 11.15], [4.14, 4.93, 11.15], [4.46, 1.12, 11.12], [0.0, 2.91, 12.38], [2.85, 3.14, 12.38], [2.85, 5.04, 12.55], [0.0, 1.01, 12.55], [0.0, 7.18, 12.71], [2.85, 6.94, 12.71], [2.85, 2.02, 13.97], [0.0, 4.03, 13.97], [1.43, 7.06, 13.97], [4.28, 7.06, 13.97], [4.12, 5.16, 13.97], [4.44, 0.89, 13.97], [1.26, 0.89, 13.97], [1.59, 5.16, 13.97], [2.85, 6.94, 15.24], [0.0, 7.18, 15.24], [0.0, 1.01, 15.4], [2.85, 5.04, 15.4], [2.85, 3.14, 15.56], [0.0, 2.91, 15.56], [0.0, 6.05, 16.83], [2.85, 8.07, 16.83], [4.28, 3.03, 16.83], [1.43, 3.03, 16.83], [1.26, 1.12, 16.83], [1.59, 4.93, 16.83], [4.12, 4.93, 16.83], [4.44, 1.12, 16.83], [0.0, 2.91, 18.09], [2.85, 3.14, 18.09], [2.85, 5.04, 18.25], [0.0, 1.01, 18.25], [0.0, 7.18, 18.42], [2.85, 6.94, 18.42], [2.85, 2.02, 19.68], [0.0, 4.03, 19.68], [1.43, 7.06, 19.68], [4.28, 7.06, 19.68], [4.12, 5.16, 19.68], [4.44, 0.89, 19.68], [1.26, 0.89, 19.68], [1.59, 5.16, 19.68], [2.85, 6.94, 20.94], [0.0, 7.18, 20.94], [0.0, 1.01, 21.11], [2.85, 5.04, 21.11], [2.85, 3.14, 21.27], [0.0, 2.91, 21.27], [5.7, 6.06, 22.52], [2.85, 0.0, 22.54], [4.28, 3.02, 22.53], [1.43, 3.02, 22.53], [1.26, 1.12, 22.54], [1.58, 4.93, 22.51], [4.13, 4.93, 22.51], [4.44, 1.12, 22.54], [0.01, 2.91, 23.81], [2.86, 3.16, 23.78], [2.85, 5.07, 23.88], [0.01, 1.01, 24.02], [5.7, 7.16, 24.12], [2.84, 6.93, 24.11], [2.91, 1.94, 25.3], [5.66, 3.94, 25.41], [1.39, 7.06, 25.38], [4.32, 7.1, 25.4], [4.11, 5.15, 25.31], [4.46, 0.88, 25.38], [1.32, 0.85, 25.36], [1.53, 5.16, 25.36], [2.87, 6.95, 26.62], [2.86, 4.9, 26.55], [2.42, 3.15, 26.78], [1.58, 2.99, 45.25], [1.59, 7.25, 45.25], [0.7, 5.12, 44.43], [3.74, 1.09, 44.28], [3.15, 7.25, 44.2], [3.15, 2.99, 44.2], [2.99, 5.11, 44.1], [0.53, 1.09, 44.25], [4.89, 3.36, 43.3], [4.89, 6.88, 43.31], [2.06, 2.77, 42.65], [2.06, 7.46, 42.65], [3.36, 5.12, 41.75], [0.02, 1.08, 41.65], [0.42, 7.15, 41.64], [0.42, 3.09, 41.64], [0.79, 5.12, 41.66], [3.29, 1.09, 41.47], [4.55, 3.39, 40.46], [4.55, 6.85, 40.46], [1.67, 2.82, 40.1], [1.67, 7.42, 40.1], [0.42, 5.12, 39.02], [3.68, 1.09, 38.97], [3.28, 7.14, 38.93], [3.28, 3.1, 38.93], [2.88, 5.12, 38.89], [0.43, 1.09, 38.85], [4.89, 3.39, 37.77], [4.88, 6.85, 37.77], [2.04, 2.82, 37.44], [2.03, 7.42, 37.44], [3.29, 5.12, 36.36], [0.03, 1.09, 36.31], [0.42, 7.14, 36.27], [0.43, 3.1, 36.27], [0.82, 5.12, 36.23], [3.27, 1.09, 36.19], [4.52, 3.39, 35.11], [4.52, 6.85, 35.1], [1.67, 2.82, 34.78], [1.67, 7.42, 34.78], [0.42, 5.12, 33.7], [3.68, 1.09, 33.65], [3.28, 7.14, 33.61], [3.28, 3.1, 33.61], [2.88, 5.12, 33.57], [0.43, 1.09, 33.53], [4.89, 3.4, 32.44], [4.86, 6.82, 32.4], [2.04, 2.84, 32.11], [2.04, 7.42, 32.08], [3.29, 5.09, 31.07], [0.01, 1.07, 31.11], [0.43, 7.21, 30.9], [0.45, 3.02, 30.89], [0.84, 5.13, 30.87], [3.27, 1.12, 30.92], [4.52, 3.39, 29.83], [4.55, 6.78, 29.69], [1.69, 2.72, 29.42], [1.58, 7.5, 29.32], [0.32, 5.16, 28.46], [3.78, 1.03, 28.44], [3.21, 7.24, 28.43], [3.39, 2.93, 28.36], [2.94, 5.13, 28.34], [0.41, 1.2, 27.6], [5.15, 3.35, 27.22], [5.7, 6.94, 26.72]], "relaxed_positions_A": [[2.86, 3.46, 6.59], [2.85, 5.05, 7.11], [2.85, 6.87, 7.07], [2.85, 2.07, 7.89], [5.7, 4.15, 8.47], [1.57, 7.18, 8.41], [4.14, 7.18, 8.41], [4.18, 5.24, 8.34], [4.33, 0.87, 8.34], [1.37, 0.87, 8.34], [1.53, 5.24, 8.34], [2.85, 6.91, 9.69], [0.0, 7.14, 9.4], [0.0, 1.06, 9.54], [2.85, 5.02, 9.81], [2.85, 3.17, 9.84], [5.7, 2.91, 9.84], [0.0, 6.1, 11.11], [2.85, 0.09, 11.19], [4.26, 2.99, 11.12], [1.44, 2.99, 11.12], [1.24, 1.12, 11.12], [1.56, 4.93, 11.15], [4.14, 4.93, 11.15], [4.46, 1.12, 11.12], [0.0, 2.91, 12.38], [2.85, 3.14, 12.38], [2.85, 5.04, 12.55], [0.0, 1.01, 12.55], [0.0, 7.18, 12.71], [2.85, 6.94, 12.71], [2.85, 2.02, 13.97], [0.0, 4.03, 13.97], [1.43, 7.06, 13.97], [4.28, 7.06, 13.97], [4.12, 5.16, 13.97], [4.44, 0.89, 13.97], [1.26, 0.89, 13.97], [1.59, 5.16, 13.97], [2.85, 6.94, 15.24], [0.0, 7.18, 15.24], [0.0, 1.01, 15.4], [2.85, 5.04, 15.4], [2.85, 3.14, 15.56], [0.0, 2.91, 15.56], [0.0, 6.05, 16.83], [2.85, 8.07, 16.83], [4.28, 3.03, 16.83], [1.43, 3.03, 16.83], [1.26, 1.12, 16.83], [1.59, 4.93, 16.83], [4.12, 4.93, 16.83], [4.44, 1.12, 16.83], [0.0, 2.91, 18.09], [2.85, 3.14, 18.09], [2.85, 5.04, 18.25], [0.0, 1.01, 18.25], [0.0, 7.18, 18.42], [2.85, 6.94, 18.42], [2.85, 2.02, 19.68], [0.0, 4.03, 19.68], [1.43, 7.06, 19.68], [4.28, 7.06, 19.68], [4.12, 5.16, 19.68], [4.44, 0.89, 19.68], [1.26, 0.89, 19.68], [1.59, 5.16, 19.68], [2.85, 6.94, 20.94], [0.0, 7.18, 20.94], [0.0, 1.01, 21.11], [2.85, 5.04, 21.11], [2.85, 3.14, 21.27], [0.0, 2.91, 21.27], [5.69, 6.08, 22.56], [2.85, 0.03, 22.52], [4.27, 3.02, 22.53], [1.41, 3.01, 22.54], [1.24, 1.12, 22.56], [1.57, 4.93, 22.51], [4.12, 4.93, 22.51], [4.44, 1.13, 22.53], [-0.02, 2.93, 23.83], [2.83, 3.17, 23.78], [2.84, 5.06, 23.88], [-0.06, 1.03, 24.05], [5.65, 7.15, 24.21], [2.83, 6.92, 24.08], [2.83, 1.99, 25.36], [5.61, 3.94, 25.48], [1.43, 7.09, 25.26], [4.23, 7.13, 25.46], [4.07, 5.16, 25.31], [4.34, 0.88, 25.32], [1.24, 0.84, 25.42], [1.45, 5.19, 25.36], [2.66, 6.96, 26.61], [2.82, 4.94, 26.55], [2.41, 3.2, 26.82], [1.79, 3.0, 45.28], [1.79, 7.26, 45.28], [0.9, 5.13, 44.46], [3.94, 1.1, 44.31], [3.35, 7.27, 44.23], [3.35, 3.0, 44.23], [3.19, 5.12, 44.13], [0.73, 1.1, 44.28], [5.09, 3.37, 43.33], [5.09, 6.89, 43.33], [2.26, 2.78, 42.68], [2.26, 7.47, 42.68], [3.56, 5.13, 41.78], [0.22, 1.1, 41.68], [0.62, 7.16, 41.67], [0.62, 3.1, 41.67], [0.99, 5.13, 41.69], [3.49, 1.1, 41.5], [4.75, 3.4, 40.49], [4.75, 6.86, 40.49], [1.87, 2.83, 40.13], [1.87, 7.43, 40.13], [0.62, 5.13, 39.05], [3.88, 1.1, 39.0], [3.48, 7.15, 38.96], [3.48, 3.12, 38.96], [3.08, 5.13, 38.92], [0.64, 1.1, 38.88], [5.09, 3.4, 37.8], [5.08, 6.86, 37.8], [2.24, 2.83, 37.47], [2.23, 7.43, 37.47], [3.49, 5.13, 36.39], [0.23, 1.1, 36.34], [0.62, 7.15, 36.3], [0.63, 3.11, 36.3], [1.02, 5.13, 36.26], [3.47, 1.1, 36.22], [4.72, 3.4, 35.14], [4.72, 6.86, 35.13], [1.87, 2.83, 34.81], [1.87, 7.43, 34.81], [0.62, 5.13, 33.73], [3.88, 1.1, 33.68], [3.48, 7.15, 33.64], [3.48, 3.12, 33.64], [3.08, 5.13, 33.6], [0.64, 1.1, 33.56], [5.09, 3.41, 32.51], [5.09, 6.85, 32.48], [2.24, 2.84, 32.12], [2.24, 7.42, 32.11], [3.46, 5.13, 31.13], [0.22, 1.09, 31.09], [0.63, 7.2, 30.95], [0.63, 3.07, 30.98], [1.01, 5.13, 30.94], [3.44, 1.1, 30.87], [4.71, 3.42, 29.9], [4.73, 6.83, 29.84], [1.84, 2.78, 29.43], [1.85, 7.46, 29.35], [0.45, 5.16, 28.56], [3.91, 1.09, 28.44], [3.56, 7.2, 28.33], [3.54, 3.05, 28.38], [3.17, 5.12, 28.31], [0.57, 1.21, 27.81], [5.21, 3.35, 27.29], [5.25, 6.98, 27.06]], "largest_force_eV_per_A": 0.047}, "notes_on_the_results": {"warnings": ["Alone, the slab of CoAl₂O₄ has states deep in its gap, as a face that isn't fully reconstructed does. Its bare levels, the dipole and the work may therefore be far from a real surface's, and so may the line-up where the crystals hardly bond.", "In the slab of LaCrO₃, the elements' potentials have shifted from the bulk's by amounts that differ by 0.28 eV, and their mean places its edges.", "LaCrO₃'s bare levels, and so the dipole, are those of its partly filled plane, and may be far from a real surface's. So may the line-up, where the crystals hardly bond."]}, "run_times": ["structure search with the learned potential PET-MAD and D3 (168 atoms): 457 s on 16 vCPUs (AMD EPYC).", "r²SCAN+rVV10 potentials and edges of a bulk crystal in our DFT code, 2 runs (14 to 20 atoms): 10 to 41 s each on 16 vCPUs (AMD EPYC, Intel Xeon).", "HSE06 band edges of a bulk crystal in our DFT code, 2 runs (14 to 20 atoms): 23 to 35 s each on 16 vCPUs (AMD EPYC).", "r²SCAN+rVV10 relaxation of a slab in our DFT code, 7 runs (70 to 168 atoms): 341 to 3,750 s each on 16 vCPUs (AMD EPYC, Intel Xeon).", "r²SCAN+rVV10 single point of a slab in our DFT code, 2 runs (168 atoms): 448 to 514 s each on 60 vCPUs (Intel Xeon).", "r²SCAN+rVV10 single point of a slab in our DFT code, 3 runs (70 to 98 atoms): 100 to 330 s each on 16 vCPUs (AMD EPYC, Intel Xeon)."]}